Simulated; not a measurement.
{"formula": "Na3Ga(SO4)3", "space_group": "R-3", "property": "orbital make-up of the electronic states", "method": {"name": "r²SCAN, with Löwdin's projections of the states", "program": "our DFT code", "known_error": "In our tests on 61 crystals, our DFT code and VASP agreed within 0.05 eV on a centre and 1 point on a share nine times in ten, but another choice of orbitals often changes a share by 10 to 60% of itself, and typically moves a centre by 0.1 eV, or by 0.3 for an early metal's d and 0.7 for a metal's p."}, "notes": ["Our DFT code projects the states on free atoms' orbitals, made orthogonal by Löwdin's method, and our own script averages over energy, so counts and shares are approximate.", "A shell's centre is the mean energy of the middle 80% of its filled states, over all its element's atoms, and its marks are the means around their 10% and 90% points. Its count includes its share of the bonds, so a formally empty shell has one too.", "What a shell has below the lowest energy that is counted, as in the 2s bands of N, O and F, is left out, so its count can be short.", "Energies are from the valence-band top, and states are counted down to −12 eV, or −17 for Ga 4s. A shell may have gaps between its marks, so its centre is a mean and needn't be a level. Weight in a distant band can pull a mark far out, and the centre too.", "The shares of the highest filled and the lowest empty state are means over any states that are degenerate with them. Those within 0.3 eV can differ, since a flatter band nearby can outweigh that state.", "The remaining notes are on the crystal's structure and ground state.", "The gap in r²SCAN is typically 20 to 30% too narrow, by our tests."], "caution": "Some of these results are doubtful; see the notes after them.", "structure": {"cell": {"a": 13.329, "c": 9.012}, "sites": [["Na", "18f", 0.0262, 0.4414, 0.3235], ["Ga", "3a", 0, 0, 0], ["Ga", "3b", 0, 0, 0.5], ["S", "18f", 0.0216, 0.1839, 0.2416], ["O", "18f", 0.019, 0.8856, 0.6166], ["O", "18f", 0.0301, 0.7416, 0.7584], ["O", "18f", 0.0359, 0.8986, 0.8846], ["O", "18f", 0.0889, 0.5688, 0.8944]], "relaxed_in": "r²SCAN", "starting_structure": "a guess, made by putting other elements into another crystal's structure, and relaxing or resizing it with learned potentials"}, "values": {"filled_shells": {"Ga 4s": {"electrons_per_atom": 0.5, "centre_eV": -8.27, "lower_mark_eV": -10.4, "upper_mark_eV": -2.9}, "Ga 4p": {"electrons_per_atom": 0.9, "centre_eV": -6.43, "lower_mark_eV": -9.3, "upper_mark_eV": -2.5}, "S 3p": {"electrons_per_atom": 1.2, "centre_eV": -5.93, "lower_mark_eV": -7.5, "upper_mark_eV": -3.6}, "O 2p": {"electrons_per_atom": 4.9, "centre_eV": -2.68, "lower_mark_eV": -6.8, "upper_mark_eV": -0.3}}, "shares_within_0.3_eV_of_the_valence_band_top_percent": {"O 2p": 99, "the rest": 1}, "shares_within_0.3_eV_of_the_conduction_band_bottom_percent": {"Ga 4s": 33, "O 2p": 12, "S 3p": 3, "the rest": 52}, "shares_of_the_highest_filled_state_percent": {"O 2p": 98, "the rest": 1}, "shares_of_the_lowest_empty_state_percent": {"Ga 4s": 29, "O 2p": 9, "S 3p": 2, "the rest": 61}}, "ground_state": {"method": "r²SCAN", "program": "our DFT code", "energy_above_hull_meV_per_atom": 0, "magnetic_order": "none"}, "notes_on_the_results": {"notes": ["The rest of the states lies in shells that aren't named, such as most elements' outer s, or in no orbital, as between the atoms. At the conduction-band bottom it is so large that the named shells are a poor description. Most metals' empty p shells aren't projected on, so their neighbours' counts and shares take in part of that weight."]}, "run_times": {"this_property": ["Our DFT code, r²SCAN single point with density of states (38 atoms, 4×4×4 k-mesh, 8×8×8 k-mesh for the density of states): 87 s on 16 vCPUs (Intel Xeon)."]}}